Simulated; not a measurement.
{"formula": "K5BaI6", "space_group": "C2/m", "property": "orbital make-up of the electronic states", "method": {"name": "r²SCAN+rVV10, with Löwdin's projections of the states", "program": "our DFT code", "known_error": "In our tests on 61 crystals, our DFT code and VASP agreed within 0.05 eV on a centre and 1 point on a share nine times in ten, but another choice of orbitals often changes a share by 10 to 60% of itself, and typically moves a centre by 0.1 eV, or by 0.3 for an early metal's d and 0.7 for a metal's p."}, "notes": ["Our DFT code projects the states on free atoms' orbitals, made orthogonal by Löwdin's method, and our own script averages over energy, so counts and shares are approximate.", "A shell's centre is the mean energy of the middle 80% of its filled states, over all its element's atoms, and its marks are the means around their 10% and 90% points. Its count includes its share of the bonds, so a formally empty shell has one too.", "Energies are from the Fermi level, and states are counted down to −17 eV. A shell may have gaps between its marks, so its centre is a mean and needn't be a level. Weight in a distant band can pull a mark far out, and the centre too.", "Densities of states are of both spins, and are converged to about 5%, except beside narrow peaks and in dips. Those at the Fermi level are averaged over about 0.1 eV, so beside a steep edge they take in its tail.", "The empty d shell of K isn't projected on, though those of Ca, Sr and Ba are. So the other atoms' figures take in part of that weight, and can read up to about a fifth higher than they would beside one of those three.", "The empty d shell of Ba is projected on for the shares, and not for the counts.", "The d shell of Ba is wide enough to take in part of the neighbours' states, so its weight at the Fermi level can be too high.", "These states are calculated without spin–orbit coupling, which would split Ba 5p and I 5p."], "caution": "Some of these results are doubtful; see the notes after them.", "structure": {"cell": {"a": 8.577, "b": 14.834, "c": 8.582, "beta": 109.42}, "sites": [["K", "2a", 0, 0, 0], ["K", "4g", 0, 0.333, 0], ["K", "4h", 0, 0.1666, 0.5], ["Ba", "2d", 0, 0.5, 0.5], ["I", "4i", 0.2507, 0, 0.7505], ["I", "8j", 0.2498, 0.3336, 0.7496]], "relaxed_in": "r²SCAN+rVV10", "starting_structure": "a guess, made by putting other elements into another crystal's structure, and relaxing or resizing it with learned potentials"}, "values": {"filled_shells": {"K 3p": {"electrons_per_atom": 0.2, "centre_eV": null}, "Ba 5p": {"electrons_per_atom": 5.9, "centre_eV": -16.22, "lower_mark_eV": -16.4, "upper_mark_eV": -15.4}, "I 5p": {"electrons_per_atom": 5.7, "centre_eV": -5.63, "lower_mark_eV": -6.1, "upper_mark_eV": -5.3}}, "states_at_the_fermi_level_per_eV_per_atom": 0.44, "mean_states_per_eV_per_atom_in_ranges_from_the_fermi_level": {"−1.5 to 0 eV": 0.056, "−0.3 to 0 eV": 0.27, "0 to 0.3 eV": 0.79, "0 to 1.5 eV": 0.72}, "shares_at_the_fermi_level_percent": {"Ba 5d": 55, "I 5p": 3, "the rest": 41}, "states_at_the_fermi_level_per_eV_per_atom_of_its_element": {"Ba 5d": 2.93, "I 5p": 0.029}}, "ground_state": {"method": "r²SCAN+rVV10", "program": "our DFT code", "energy_above_hull_meV_per_atom": 58, "magnetic_order": "none"}, "repeats": [{"of": "the analysis of the shells", "report": ["Where the record gives no value, any figure that this repeat has for it isn't a value either.", "Our own script projected VASP's r²SCAN+rVV10 states of our DFT code's structure on free atoms' orbitals, made orthogonal by Löwdin's method, so counts and shares are approximate.", "Filled states per atom, of the shells that this analysis covers, with their centre, and in brackets their mean energies around the 10% and the 90% mark: K 3p, 0.2 electrons, and the rest lies deeper; Ba 5p, 5.9 electrons at −16.23 eV (−16.44 to −15.41); I 5p, 5.7 electrons at −5.63 eV (−6.15 to −5.27).", "Energies are from the Fermi level, and states are counted down to −17 eV. A shell may have gaps between its marks, and a little weight in a distant band can pull either one far out."]}, {"of": "the analysis of the Fermi level", "report": ["Where the record gives no value, any figure that this repeat has for it isn't a value either.", "Our own script projected VASP's r²SCAN+rVV10 states of our DFT code's structure on free atoms' orbitals, made orthogonal by Löwdin's method, so counts and shares are approximate.", "States at the Fermi level, per eV and per atom of each element: Ba 5d 2.900 and I 5p 0.029. So the states there are 56% Ba 5d, 3% I 5p and 41% in other orbitals. The d shell of Ba is wide enough to take in part of its neighbours' states, so its share can be too high.", "All the states, of both spins, per eV and atom: 0.434 at the Fermi level. Below it they average 0.271 over 0.3 eV and 0.056 over 1.5 eV, and above it 0.798 and 0.729.", "Within 1.5 eV of the Fermi level, and averaged over about 0.1 eV, that density is highest (1.10) at the upper end of that range. Unaveraged, it is under 0.002, as in a gap or a very light band, from about −5.00 to −0.40 eV.", "The empty d shell of K isn't projected on, though those of Ca, Sr and Ba are. So the other atoms' figures take in part of that weight, and can read up to about a fifth higher than they would beside one of those three."]}], "notes_on_the_results": {"notes": ["Part or all of K 3p lies deeper than states are counted, so that count is short, and there is no centre.", "Within 1.5 eV of the Fermi level the density of states, per eV and atom and averaged over about 0.1 eV, is highest (1.10) at the upper end of that range. Unaveraged, it is under 0.002, as in a gap or a very light band, from about −5.03 to −0.43 eV.", "The rest of the states lies in shells that aren't named, such as most elements' outer s, or in no orbital, as between the atoms. At the Fermi level it is so large that the named shells are a poor description. Most metals' empty p shells aren't projected on, so their neighbours' counts and shares take in part of that weight.", "The remaining notes are on the crystal's structure and ground state.", "The ground state's Fermi level lies about 0.4 eV above a gap of about 4.6 eV, with 1 electron between them for every 12 atoms."]}, "run_times": {"this_property": ["Our DFT code, r²SCAN+rVV10 single point with density of states, 2 runs (12 atoms, 5×5×5 k-mesh, 800-point k-mesh for the density of states): 98 s to 2.2 min each on 16 vCPUs (Intel Xeon).", "Of these, the runs added for the analysis of the shells (methods run: r²SCAN+rVV10) used 35 vCPU-minutes.", "Of these, the runs added for the analysis of the Fermi level (methods run: r²SCAN+rVV10) used 26 vCPU-minutes.", "A calculation may also rest on runs that weren't added for it."]}}